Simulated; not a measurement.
{"series": "Single impacts of Ar on bare amorphous InGaZnO₄, along the normal, aimed at point 1 of an evenly scattered sequence", "what_changes": "the impact's energy", "about": "These values are gathered from the members' own records, and the series may have further members that aren't given here. A pair of members is compared in the methods that have both. The methods disagree on it if two put it in opposite orders, each by more than any stated margin, and it's otherwise too close to tell if one is within that margin. Signs are counted likewise. A percentage is null where the mean size is within the margin. Agreement between methods doesn't show that they're right.", "quantities": [{"quantity": "the share of its energy that the projectile takes away, in %", "methods_and_checks": ["Each value is from one trajectory of a neutral atom into a slab at rest, by Born–Oppenheimer dynamics in VASP in the functional that is named. It hasn't been checked against measurements. The periodic cells are small, which can change what leaves and the damage. Such cells were tested against much larger ones with Ar, on a learned potential. Where either cell lost an atom off its top, both lost as many in about 70%. The counts of broken bonds differed by 28% of their mean. Bonds are judged by distance."], "members": [{"member": "15 eV", "note": "In r²SCAN: The Ar is reflected, and keeps 3.19 eV (21.3% of its energy). Nothing else leaves within 545 fs. No bond is left broken or new. Its own record lists a doubt.", "r²SCAN": 21.3}, {"member": "25 eV", "note": "In r²SCAN: The Ar is reflected, and keeps 2.38 eV (9.5% of its energy). Nothing else leaves within 218 fs. Once relaxed, atoms of the slab that have moved by over 1 Å: 1 Ga, 1 Zn and 2 O (the deepest began 4.4 Å beneath the host's top), of which 1 took a like atom's place. The furthest move is 3.24 Å. Bonds between its remaining atoms that are broken: 2 Ga–O, 2 Zn–O and 1 In–O. New ones: 4 Zn–O, 3 Ga–O and 2 In–O (1.96 to 2.24 Å).", "r²SCAN": 9.5}, {"member": "35 eV", "note": "In r²SCAN: The Ar is reflected, and keeps 0.91 eV (2.6% of its energy). Nothing else leaves within 296 fs. Once relaxed, atoms of the slab that have moved by over 1 Å: 2 Ga, 1 Zn and 3 O (the deepest began 4.3 Å beneath the host's top). The furthest move is 2.83 Å. Bonds between its remaining atoms that are broken: 5 Ga–O, 2 Zn–O and 1 In–O. New ones: 6 Ga–O and 5 Zn–O (1.85 to 2.30 Å).", "r²SCAN": 2.6}, {"member": "50 eV", "note": "In r²SCAN: The Ar is reflected, and keeps 0.33 eV (0.7% of its energy). Nothing else leaves within 624 fs. The computing time ran out before the impact was over, so the slab wasn't relaxed. The run in r²SCAN was stopped early, at 624 fs. Its own record lists a doubt.", "r²SCAN": 0.7}, {"member": "75 eV", "note": "In r²SCAN: The Ar hasn't left by the end, when it's 3.0 Å above the host's top, with 0.6 eV of kinetic energy. It's going up, with 0.5 eV along the normal. Nothing leaves within 527 fs. The computing time ran out before the impact was over, so the slab wasn't relaxed. The run in r²SCAN was stopped early, at 527 fs. Its own record lists a doubt."}]}, {"quantity": "the projectile's greatest depth beneath the host's highest atom, in Å", "methods_and_checks": ["Each value is from one trajectory of a neutral atom into a slab at rest, by Born–Oppenheimer dynamics in VASP in the functional that is named. It hasn't been checked against measurements."], "members": [{"member": "15 eV", "note": "Its own record lists a doubt.", "r²SCAN": 0.89}, {"member": "25 eV", "r²SCAN": 1.12}, {"member": "35 eV", "r²SCAN": 1.34}, {"member": "50 eV", "note": "The run in r²SCAN was stopped early, at 624 fs. Its own record lists a doubt.", "r²SCAN": 1.79}, {"member": "75 eV", "note": "The run in r²SCAN was stopped early, at 527 fs. Its own record lists a doubt.", "r²SCAN": 2.93}]}, {"quantity": "the greatest kinetic energy of any of the slab's atoms, in eV", "methods_and_checks": ["Each value is from one trajectory of a neutral atom into a slab at rest, by Born–Oppenheimer dynamics in VASP in the functional that is named. It hasn't been checked against measurements."], "members": [{"member": "15 eV", "note": "Its own record lists a doubt.", "r²SCAN": 4.78}, {"member": "25 eV", "r²SCAN": 8.61}, {"member": "35 eV", "r²SCAN": 12.2}, {"member": "50 eV", "note": "The run in r²SCAN was stopped early, at 624 fs. Its own record lists a doubt.", "r²SCAN": 16.76}, {"member": "75 eV", "note": "The run in r²SCAN was stopped early, at 527 fs. Its own record lists a doubt.", "r²SCAN": 26.84}]}, {"quantity": "the potential energy at the step with the greatest force on the projectile, in eV", "methods_and_checks": ["Single points in VASP on structures from one r²SCAN trajectory for each member, counted from the slab at rest and the projectile far away. All the methods share those structures, and what an impact leaves is partly chance, so their agreement doesn't make a jump between members a trend. No such energy has been checked against a measurement."], "members": [{"member": "15 eV", "note": "Its own record lists a doubt.", "r²SCAN": 9.22, "r²SCAN+rVV10": 9.04, "PBEsol": 8.7, "RPBE": 10.01, "HSE06": 9.32}, {"member": "25 eV", "r²SCAN": 14.25, "r²SCAN+rVV10": 14.06, "PBEsol": 13.47, "RPBE": 15.0}, {"member": "35 eV", "r²SCAN": 19.07, "r²SCAN+rVV10": 18.87, "PBEsol": 18.05, "RPBE": 19.78}, {"member": "50 eV", "note": "The run in r²SCAN was stopped early, at 624 fs. Its own record lists a doubt.", "r²SCAN": 25.44, "r²SCAN+rVV10": 25.23, "PBEsol": 24.13, "RPBE": 26.11}, {"member": "75 eV", "note": "The run in r²SCAN was stopped early, at 527 fs. Its own record lists a doubt.", "r²SCAN": 34.34, "r²SCAN+rVV10": 34.12, "PBEsol": 32.75, "RPBE": 35.0}], "agreement": {"margin": 0.2, "all methods": {"on_each_member's_sign": {"agree": 5, "disagree": 0}, "on_each_pair's_order": {"agree": 10, "disagree": 0}}, "r²SCAN+rVV10 against r²SCAN": {"on_each_member's_sign": {"agree": 5, "disagree": 0}, "on_each_pair's_order": {"agree": 10, "disagree": 0}, "mean_difference": -0.2, "mean_absolute_difference_as_percent_of_the_mean_size": 1.0, "mean_absolute_difference_in_changes_between_members_as_percent_of_their_mean_size": 0.2}, "PBEsol against r²SCAN": {"on_each_member's_sign": {"agree": 5, "disagree": 0}, "on_each_pair's_order": {"agree": 10, "disagree": 0}, "mean_difference": -1.04, "mean_absolute_difference_as_percent_of_the_mean_size": 5.1, "mean_absolute_difference_in_changes_between_members_as_percent_of_their_mean_size": 4.3}, "RPBE against r²SCAN": {"on_each_member's_sign": {"agree": 5, "disagree": 0}, "on_each_pair's_order": {"agree": 10, "disagree": 0}, "mean_difference": 0.716, "mean_absolute_difference_as_percent_of_the_mean_size": 3.5, "mean_absolute_difference_in_changes_between_members_as_percent_of_their_mean_size": 0.6}}}, {"quantity": "the lasting energy of the relaxed slab and of all that left it, in eV", "methods_and_checks": ["Single points in VASP on structures from one r²SCAN trajectory for each member, counted from the slab at rest and the projectile far away. All the methods share those structures, and what an impact leaves is partly chance, so their agreement doesn't make a jump between members a trend. No such energy has been checked against a measurement. The periodic cells are small, which can change what leaves and the damage. Such cells were tested against much larger ones with Ar, on a learned potential. Where either cell lost an atom off its top, both lost as many in about 70%. The counts of broken bonds differed by 28% of their mean. Bonds are judged by distance."], "members": [{"member": "15 eV", "note": "No bond is left broken or new. Its own record lists a doubt."}, {"member": "25 eV", "r²SCAN": 1.5, "r²SCAN+rVV10": 1.43, "PBEsol": 1.39, "RPBE": 1.64}, {"member": "35 eV", "r²SCAN": 2.82, "r²SCAN+rVV10": 2.82, "PBEsol": 2.63, "RPBE": 2.43}, {"member": "50 eV", "note": "The computing time ran out before the impact was over, so the slab wasn't relaxed. The run in r²SCAN was stopped early, at 624 fs. Its own record lists a doubt."}, {"member": "75 eV", "note": "The computing time ran out before the impact was over, so the slab wasn't relaxed. The run in r²SCAN was stopped early, at 527 fs. Its own record lists a doubt."}], "agreement": {"margin": 0.3, "all methods": {"on_each_member's_sign": {"agree": 2, "disagree": 0}, "on_each_pair's_order": {"agree": 1, "disagree": 0}}, "r²SCAN+rVV10 against r²SCAN": {"on_each_member's_sign": {"agree": 2, "disagree": 0}, "on_each_pair's_order": {"agree": 1, "disagree": 0}, "mean_difference": -0.035, "mean_absolute_difference_as_percent_of_the_mean_size": 1.6, "mean_absolute_difference_in_changes_between_members_as_percent_of_their_mean_size": 5.3}, "PBEsol against r²SCAN": {"on_each_member's_sign": {"agree": 2, "disagree": 0}, "on_each_pair's_order": {"agree": 1, "disagree": 0}, "mean_difference": -0.15, "mean_absolute_difference_as_percent_of_the_mean_size": 6.9, "mean_absolute_difference_in_changes_between_members_as_percent_of_their_mean_size": 6.1}, "RPBE against r²SCAN": {"on_each_member's_sign": {"agree": 2, "disagree": 0}, "on_each_pair's_order": {"agree": 1, "disagree": 0}, "mean_difference": -0.125, "mean_absolute_difference_as_percent_of_the_mean_size": 12.3, "mean_absolute_difference_in_changes_between_members_as_percent_of_their_mean_size": 40.2}}}]}